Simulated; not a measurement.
{"series": "Selective deposition: Hf(NMe₂)₄ [tetrakis(dimethylamido)hafnium] on a layer of each inhibitor on amorphous Si₃N₄ with 4.3 NH₂ and 4.3 NH per nm²", "what_changes": "the inhibitor", "about": "These values are gathered from the members' own records, and the series may have further members that aren't given here. A pair of members is compared in the methods that have both. The methods disagree on it if two put it in opposite orders, each by more than any stated margin, and it's otherwise too close to tell if one is within that margin. Signs are counted likewise. A percentage is null where the mean size is within the margin. Agreement between methods doesn't show that they're right.", "quantities": [{"quantity": "the whole precursor's adsorption energy on the full layer, in eV", "methods_and_checks": ["Plane-wave PAW DFT on slabs in the DFT code. Learned potentials proposed the structures, r²SCAN+rVV10 converged them, and any other method is a single point on those. Energies have no zero-point terms. Each member has the fastest of its searched reactions, by transition-state theory at 250 °C and 10 Pa, so the sort can change along the series. A product can fall back until its by-product leaves, or until a further step uses it up, which is assumed to take a second. An H atom that splits off an arriving molecule on a metal is assumed not to return. The layer is one packing in a small periodic cell, on an ideal slab, and a missing molecule repeats in every cell. A real layer has a range of gaps, and boundaries and dirt, and can spread aside to make room. A co-reactant can also change it, as by hydrolysing a silane's remaining ligands. So these numbers don't say whether a real film grows. No barrier in a layer has been checked against a measurement. Forty cases on layers were searched again, from another seed and with twice the effort. In r²SCAN+rVV10, 76 bound states moved by 0.06 eV on average (5% of the binding), and three were lower by 0.2 to 0.9 eV. 126 reactions' tops moved by 0.15 eV (13% of their mean distance from the gas's level): 12 were lower by 0.2 to 1.3 eV, and 14 higher by 0.2 to 1.0. So the fastest rate at 250 °C moved over a hundredfold on 17 of 75 faces. Both searches share their potentials and their rules for sites, and can miss the same path. These are calculated steps on ideal slabs, and no forecast of whether or where a film grows, even where the methods agree. A rule that we built on such steps called 22 of 50 published cases of selective deposition rightly (44%), where always saying “no selectivity” gets 25."], "members": [{"member": "APTES [(3-aminopropyl)triethoxysilane]", "r²SCAN+rVV10": -0.95, "rev-vdW-DF2": -0.79, "optB88-vdW": -1.28, "HSE06-D3(BJ)": -0.85, "ωB97M-V": -1.08}, {"member": "AcOH [acetic acid]", "r²SCAN+rVV10": -0.87, "rev-vdW-DF2": -0.7, "optB88-vdW": -1.09, "HSE06-D3(BJ)": -0.83, "ωB97M-V": -0.98}, {"member": "BuNH₂ [butylamine]", "r²SCAN+rVV10": -1.21, "rev-vdW-DF2": -0.9, "optB88-vdW": -1.4, "HSE06-D3(BJ)": -1.21, "ωB97M-V": -1.45}, {"member": "CF₃COOH [trifluoroacetic acid]", "r²SCAN+rVV10": -0.87, "rev-vdW-DF2": -0.62, "optB88-vdW": -1.11, "HSE06-D3(BJ)": -0.59, "ωB97M-V": -0.9}, {"member": "HBpin [pinacolborane]", "r²SCAN+rVV10": -0.86, "rev-vdW-DF2": -0.75, "optB88-vdW": -1.18, "HSE06-D3(BJ)": -0.89, "ωB97M-V": -0.99}, {"member": "HCOOH [formic acid]", "r²SCAN+rVV10": -1.03, "rev-vdW-DF2": -0.87, "optB88-vdW": -1.23, "HSE06-D3(BJ)": -1.01, "ωB97M-V": -1.11}, {"member": "Hacac [acetylacetone (enol)]", "r²SCAN+rVV10": -1.04, "rev-vdW-DF2": -0.85, "optB88-vdW": -1.17}, {"member": "Hhfac [hexafluoroacetylacetone (enol)]", "r²SCAN+rVV10": -0.76, "rev-vdW-DF2": -0.57, "optB88-vdW": -0.99, "HSE06-D3(BJ)": -0.59}, {"member": "MeSO₃H [methanesulfonic acid]", "r²SCAN+rVV10": -0.85, "rev-vdW-DF2": -0.7, "optB88-vdW": -1.02, "HSE06-D3(BJ)": -0.85, "ωB97M-V": -0.95}, {"member": "PhCOOH [benzoic acid]", "r²SCAN+rVV10": -0.76, "rev-vdW-DF2": -0.67, "optB88-vdW": -1.0, "HSE06-D3(BJ)": -0.8}, {"member": "Si(nBu)(OH)₃ [butyltrihydroxysilane]", "r²SCAN+rVV10": -0.8, "rev-vdW-DF2": -0.67, "optB88-vdW": -1.08, "HSE06-D3(BJ)": -0.78}, {"member": "Si(nPr)Cl₃ [trichloro(propyl)silane]", "r²SCAN+rVV10": -0.79, "rev-vdW-DF2": -0.69, "optB88-vdW": -1.09, "HSE06-D3(BJ)": -0.83}, {"member": "SiMe₂Cl₂ [dichlorodimethylsilane]", "r²SCAN+rVV10": -0.77, "rev-vdW-DF2": -0.68, "optB88-vdW": -1.02, "HSE06-D3(BJ)": -0.82, "ωB97M-V": -0.88}, {"member": "benzotriazole", "r²SCAN+rVV10": -0.73, "rev-vdW-DF2": -0.61, "optB88-vdW": -0.95, "HSE06-D3(BJ)": -0.75, "ωB97M-V": -0.85}, {"member": "butanal", "r²SCAN+rVV10": -1.19, "rev-vdW-DF2": -0.85, "optB88-vdW": -1.28, "HSE06-D3(BJ)": -1.21}, {"member": "ethanedithiol [1,2-ethanedithiol]", "r²SCAN+rVV10": -0.81, "rev-vdW-DF2": -0.71, "optB88-vdW": -1.01, "HSE06-D3(BJ)": -0.84, "ωB97M-V": -0.91}, {"member": "nPrCOOH [butanoic acid]", "r²SCAN+rVV10": -0.73, "rev-vdW-DF2": -0.68, "optB88-vdW": -1.03, "HSE06-D3(BJ)": -0.78, "ωB97M-V": -0.81}, {"member": "phenol", "r²SCAN+rVV10": -1.13, "rev-vdW-DF2": -0.99, "optB88-vdW": -1.41, "HSE06-D3(BJ)": -1.24, "ωB97M-V": -1.24}, {"member": "tBuCOOH [pivalic acid]", "r²SCAN+rVV10": -0.65, "rev-vdW-DF2": -0.58, "optB88-vdW": -0.89, "HSE06-D3(BJ)": -0.67, "ωB97M-V": -0.76}, {"member": "triazole [1,2,4-triazole]", "r²SCAN+rVV10": -1.17, "rev-vdW-DF2": -1.01, "optB88-vdW": -1.35, "HSE06-D3(BJ)": -1.12, "ωB97M-V": -1.28}]}, {"quantity": "the energy of the fastest reaction's top on the full layer, from the reactants, in eV"}, {"quantity": "the whole precursor's adsorption energy on the layer with one molecule missing, in eV", "methods_and_checks": ["Plane-wave PAW DFT on slabs in the DFT code. Learned potentials proposed the structures, r²SCAN+rVV10 converged them, and any other method is a single point on those. Energies have no zero-point terms. Each member has the fastest of its searched reactions, by transition-state theory at 250 °C and 10 Pa, so the sort can change along the series. A product can fall back until its by-product leaves, or until a further step uses it up, which is assumed to take a second. An H atom that splits off an arriving molecule on a metal is assumed not to return. The layer is one packing in a small periodic cell, on an ideal slab, and a missing molecule repeats in every cell. A real layer has a range of gaps, and boundaries and dirt, and can spread aside to make room. A co-reactant can also change it, as by hydrolysing a silane's remaining ligands. So these numbers don't say whether a real film grows. No barrier in a layer has been checked against a measurement. Forty cases on layers were searched again, from another seed and with twice the effort. In r²SCAN+rVV10, 76 bound states moved by 0.06 eV on average (5% of the binding), and three were lower by 0.2 to 0.9 eV. 126 reactions' tops moved by 0.15 eV (13% of their mean distance from the gas's level): 12 were lower by 0.2 to 1.3 eV, and 14 higher by 0.2 to 1.0. So the fastest rate at 250 °C moved over a hundredfold on 17 of 75 faces. Both searches share their potentials and their rules for sites, and can miss the same path. These are calculated steps on ideal slabs, and no forecast of whether or where a film grows, even where the methods agree. A rule that we built on such steps called 22 of 50 published cases of selective deposition rightly (44%), where always saying “no selectivity” gets 25."], "members": [{"member": "APTES [(3-aminopropyl)triethoxysilane]", "r²SCAN+rVV10": -1.08, "rev-vdW-DF2": -0.73, "optB88-vdW": -1.21, "HSE06-D3(BJ)": -1.02, "ωB97M-V": -1.31}, {"member": "AcOH [acetic acid]", "r²SCAN+rVV10": -1.15, "rev-vdW-DF2": -0.94, "optB88-vdW": -1.29, "HSE06-D3(BJ)": -1.07, "ωB97M-V": -1.25}, {"member": "BuNH₂ [butylamine]", "r²SCAN+rVV10": -1.53, "rev-vdW-DF2": -1.19, "optB88-vdW": -1.64, "HSE06-D3(BJ)": -1.53, "ωB97M-V": -1.79}, {"member": "CF₃COOH [trifluoroacetic acid]", "r²SCAN+rVV10": -0.8, "rev-vdW-DF2": -0.67, "optB88-vdW": -1.05, "HSE06-D3(BJ)": -0.76, "ωB97M-V": -0.86}, {"member": "HBpin [pinacolborane]", "r²SCAN+rVV10": -1.3, "rev-vdW-DF2": -0.98, "optB88-vdW": -1.46, "HSE06-D3(BJ)": -1.31, "ωB97M-V": -1.55}, {"member": "HCOOH [formic acid]", "r²SCAN+rVV10": -1.12, "rev-vdW-DF2": -0.94, "optB88-vdW": -1.27, "HSE06-D3(BJ)": -1.12, "ωB97M-V": -1.21}, {"member": "Hacac [acetylacetone (enol)]", "r²SCAN+rVV10": -1.08, "rev-vdW-DF2": -0.9, "optB88-vdW": -1.22, "ωB97M-V": -1.11}, {"member": "Hhfac [hexafluoroacetylacetone (enol)]", "r²SCAN+rVV10": -1.04, "rev-vdW-DF2": -0.9, "optB88-vdW": -1.32, "HSE06-D3(BJ)": -1.06}, {"member": "MeSO₃H [methanesulfonic acid]", "r²SCAN+rVV10": -1.01, "rev-vdW-DF2": -0.84, "optB88-vdW": -1.21, "HSE06-D3(BJ)": -1.05, "ωB97M-V": -1.15}, {"member": "PhCOOH [benzoic acid]", "r²SCAN+rVV10": -0.72, "rev-vdW-DF2": -0.66, "optB88-vdW": -1.0, "HSE06-D3(BJ)": -0.83, "ωB97M-V": -0.82}, {"member": "Si(nBu)(OH)₃ [butyltrihydroxysilane]", "r²SCAN+rVV10": -1.27, "rev-vdW-DF2": -1.2, "optB88-vdW": -1.67, "HSE06-D3(BJ)": -1.27, "ωB97M-V": -1.36}, {"member": "Si(nPr)Cl₃ [trichloro(propyl)silane]", "note": "The full layer's own pose binds less well without the missing molecule.", "r²SCAN+rVV10": -0.63, "rev-vdW-DF2": -0.56, "optB88-vdW": -0.87, "HSE06-D3(BJ)": -0.69, "ωB97M-V": -0.72}, {"member": "SiMe₂Cl₂ [dichlorodimethylsilane]", "r²SCAN+rVV10": -0.89, "rev-vdW-DF2": -0.77, "optB88-vdW": -1.13, "HSE06-D3(BJ)": -0.97, "ωB97M-V": -1.02}, {"member": "benzotriazole", "r²SCAN+rVV10": -1.05, "rev-vdW-DF2": -0.89, "optB88-vdW": -1.38, "HSE06-D3(BJ)": -1.1, "ωB97M-V": -1.25}, {"member": "ethanedithiol [1,2-ethanedithiol]", "r²SCAN+rVV10": -0.97, "rev-vdW-DF2": -0.79, "optB88-vdW": -1.17, "HSE06-D3(BJ)": -1.03, "ωB97M-V": -1.1}, {"member": "nPrCOOH [butanoic acid]", "r²SCAN+rVV10": -0.78, "rev-vdW-DF2": -0.67, "optB88-vdW": -0.97, "HSE06-D3(BJ)": -0.74, "ωB97M-V": -0.83}, {"member": "phenol", "r²SCAN+rVV10": -1.13, "optB88-vdW": -1.31, "HSE06-D3(BJ)": -1.23, "ωB97M-V": -1.22}, {"member": "tBuCOOH [pivalic acid]", "r²SCAN+rVV10": -0.76, "rev-vdW-DF2": -0.72, "optB88-vdW": -1.08, "HSE06-D3(BJ)": -0.83, "ωB97M-V": -0.84}, {"member": "triazole [1,2,4-triazole]", "r²SCAN+rVV10": -1.36, "rev-vdW-DF2": -1.06, "optB88-vdW": -1.45, "HSE06-D3(BJ)": -1.17, "ωB97M-V": -1.58}]}, {"quantity": "the energy of the fastest reaction's top on the layer with one molecule missing, from the reactants, in eV"}]}